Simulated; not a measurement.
{"formula": "Ba2MnS3F2", "space_group": "Pnma", "property": "band gap", "method": {"name": "HSE06, without phonons or spin–orbit coupling", "program": "dft", "known_error": "In our tests on 44 magnetic insulators of 3d metals, HSE06 missed the measured gap, mostly an edge of absorption, by 0.7 eV on average, and was usually too wide."}, "notes": ["HSE06 can hold up moments and open a false gap in a compound that is really a metal, as many with one d electron or a mixed valence are.", "The remaining notes are on the crystal's structure and ground state.", "r²SCAN can choose the wrong magnetic order, or give one to a crystal that really has none."], "caution": "The crystal's structure or ground state is in some doubt; see the notes after the results.", "structure": {"cell": {"a": 6.251, "b": 18.569, "c": 6.265}, "sites": [["Ba", "8d", 0.2478, 0.0798, 0.001], ["Mn", "4c", 0.3565, 0.25, 0.372], ["S", "4c", 0.2077, 0.25, 0.0462], ["S", "8d", 0.25, 0.149, 0.5016], ["F", "8d", 0.0009, 0.0011, 0.748]], "relaxed_in": "r²SCAN", "starting_structure": "a guess, made by putting other elements into another crystal's structure, and relaxing or resizing it with learned potentials"}, "values": {"band_gap_eV": 0.76, "gap_type": "direct", "valence_top_at": "Γ", "conduction_bottom_at": "Γ", "least_direct_gap_eV": 0.76}, "ground_state": {"method": "r²SCAN", "program": "dft", "energy_above_hull_meV_per_atom": 76, "band_gap_eV": 0.2, "magnetic_order": "ferromagnetic", "kind_of_order_is_decided_in_this_method": false}, "notes_on_the_results": {"notes": ["Both edges belong to the majority spin.", "The remaining notes are on the crystal's structure and ground state.", "The magnetic order is undecided, since the lowest states are too close to rank with confidence."]}, "run_times": {"this_property": ["HSE06 single point with band energies, 2 runs (32 atoms, 12 k-points, spin-polarised): 85 s (bands at 6 k-points) and 1.9 min (bands at 4 k-points) on 32 vCPUs (AMD EPYC).", "PBEsol+U single point, 4 runs (32 atoms, 9 k-points, spin-polarised): 22 to 53 s each on 4 vCPUs (AMD EPYC), summing to 2.5 min.", "PBEsol+U search for the lowest filling of the orbitals (32 atoms, 9 k-points, spin-polarised, light settings): 96 s on 4 vCPUs (AMD EPYC).", "HSE06 single point with band energies (32 atoms, 12 k-points, bands at 6 k-points, spin-polarised): 9.7 min on 32 vCPUs (AMD EPYC).", "Together these used 7.2 vCPU-hours."]}}